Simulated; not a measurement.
{"material": "P4/mmm FePt(001) on I-42d MgGeAs₂(001)", "family": "metals on semiconductors and insulators", "design": {"substrate": "MgGeAs2", "film": "FePt", "fit": 1}, "method": "One abrupt interface between two stoichiometric slabs in vacuum, at 0 K, with the film strained to the substrate. Indices are on the axes of each space group's standard setting. Each crystal was relaxed beforehand in r²SCAN+rVV10 in VASP. The learned potential PET-MAD ranked its faces and endings, and with D3 chose the arrangement, and but for magnetic metals and some other magnets set the film's thinning and inner displacements and each slab's far face, which DFT holds as they are. r²SCAN+rVV10 in our DFT code (PAW, 480 eV, dipole correction) relaxed up to 6 Å on each side of the interface, and the same atoms of each slab alone, for up to three pairs of endings. The values are those of the pair with the highest work of separation less the cost of its two cuts, which is the potential's less what the bare slabs gain in DFT. Band edges are those of the unstrained bulk crystals in HSE06, plus any spin–orbit shift from r²SCAN in VASP, lined up by the atoms' potentials in each slab's middle, and followed to the interface along any field there.", "check_against_measurements": {"summary": "The barriers were compared with published measurements on 249 pairs, whatever face was measured and with a pair's two barriers related by its measured gap, and were 0.45 eV off for electrons and 0.53 for holes (root mean square), with the largest misses on wide gaps. Their differences between two substrates under one metal beat predicting none, though for electrons only narrowly without the gaps of over 5 eV, but those between two metals on one substrate didn't: they were 0.44 eV off against 0.38, though 70% of those measured at 0.2 eV or more had the right sign. The works were compared with those of 62 pairs, mostly from liquid drops on ceramics or glass and then raised by 28% (the median by which the solid metals' calculated surface energies exceed their liquids' measured surface tensions), and were 0.76 J/m² too high on average, most of all on nitrides, SiC and diamond, and their differences were worse than predicting none (1.04 against 0.54 J/m²). The dipole is unchecked. Where two metals' barriers were calculated to differ by 0.65 eV or more, the measured difference was typically a third of that, so a ranking of metals is the calculation's, and may not hold in real contacts. The 25 electron barriers that were calculated at 0.6 eV or less, with 1.5 eV or more for holes, were 0.5 eV too low on average. About a fifth of the library was added after this comparison: most of its magnets, ordered alloys and semimetals, every crystal of over 24 atoms, and those with Pr, Nd or a noble gas. Eleven electron barriers with those metals, seven of them Cr's, were then 0.77 eV off, or 0.43 without Cr on BN, which was 2.2 eV too low. Three more were stopped unfinished.", "properties": {"electron barrier": {"bar": "missed, with an error in a change of substrate of 0.63 eV, against a bar of 0.40 and 1.31 for predicting no change", "least_change_taken_as_resolved": "0.65 eV"}, "hole barrier": {"bar": "missed, with an error in a change of substrate of 0.80 eV, against a bar of 0.40 and 1.71 for predicting no change", "least_change_taken_as_resolved": "0.8 eV"}}, "failed": {"a barrier's change between two metals on one substrate": "an error of 0.44 eV, against a bar of 0.40 and 0.38 for predicting no change", "work of separation": "an error in a change of 1.04 J/m², against a bar of 0.45 and 0.54 for predicting no change"}}, "known_limit": "Against measurements of liquid metals on crystals with a gap, this method's works of separation did worse than predicting no change. They are those of ideal, clean faces, and can be many times the measured ones, above all on diamond, SiC and nitrides. Our DFT code often warns that a k-mesh, which is shifted off Γ, lacks the crystal's symmetry. For 107 bulk crystals with that warning, the HSE06 gaps were within 0.1 eV of VASP's. Its effect on the slabs is untested.", "warnings": ["Nothing tests how far the two crystals would react in time, or whether this interface could be grown. Other faces, endings or oxygen contents can give very different values."], "caution": "Some of these results are doubtful; see the notes after them.", "substrate": {"formula": "MgGeAs2", "space_group": "I-42d", "lattice_lengths_A": [5.944, 5.944, 11.071], "face": "(001)", "cells_in_the_ending": 1, "outer_planes_before_relaxing": "As, MgGe at 1.4 Å, As₂ at 2.8 Å (the cut goes through a plane of As₂, and leaves it partly filled, with As)", "on_the_relaxed_bare_face": "each element's outermost atom lies at a depth of 0.0 Å for As, 1.2 Å for Mg and 1.6 Å for Ge", "hse06_gap_eV": 1.51, "r2scan_rvv10_gap_without_spin_orbit_coupling_eV": 1.25, "spin_orbit_coupling_included": true, "bare_ionisation_energy_eV": 5.52, "bare_electron_affinity_eV": 4.0}, "film": {"formula": "FePt", "space_group": "P4/mmm", "lattice_lengths_A": [2.727, 2.727, 3.709], "face": "(001)", "cells_in_the_ending": 1, "outer_planes_before_relaxing": "Fe, Pt at 1.9 Å", "on_the_relaxed_bare_face": "each element's outermost atom lies at a depth of 0.0 Å for Fe and 1.9 Å for Pt", "note": "The lattice lengths are the unstrained crystal's, and the bare levels the strained film's.", "bare_work_function_eV": 4.63}, "fit": "5 cells of FePt(001) on 1 of MgGeAs₂(001), with [2-10] along [100], in 35.3 Å² and 72 atoms; the film is strained by −2.5% and −2.5% in the plane and +2.8% along its normal", "values": {"electron_barrier_eV": 1.38, "hole_barrier_eV": 0.13, "work_of_separation_J_per_m2": 2.88, "shortest_distance_across_A": 2.36, "interface_dipole_eV": -0.75}, "standard_errors": {"electron_barrier_eV": 0.2, "hole_barrier_eV": 0.2, "interface_dipole_eV": 0.2}, "definitions": {"electron_barrier_eV": "The substrate's conduction edge less the Fermi level.", "hole_barrier_eV": "The Fermi level less the substrate's valence edge.", "work_of_separation_J_per_m2": "The energy to part the interface into two relaxed slabs, with the film still strained.", "shortest_distance_across_A": "The shortest distance between an atom of the substrate and one of the film.", "interface_dipole_eV": "How far joining raises the film's levels against the substrate's, from where a common vacuum level puts them.", "standard_errors": "Rough allowances for tied endings, a field in a slab, charge in r²SCAN's bands or a semimetal's gap on the k-mesh. They aren't statistical, and leave out the method's own error."}, "search": ["the learned potential PET-MAD, with D3's dispersion, relaxed 32 placings of 2 pairs of endings, and has a work of separation of 4.40 J/m² for this one", "MgGeAs₂ ends, before relaxing and in one cell of its face, in As, MgGe at 1.4 Å, As₂ at 2.8 Å (the cut goes through a plane of As₂, and leaves it partly filled, with As)", "FePt ends, before relaxing and in one cell of its face, in Fe, Pt at 1.9 Å", "the potential has no spin, and was given Cr in place of Fe", "in the search, ferromagnetic FePt kept its bulk's structure throughout"], "other_endings": [], "bonding": "shortest distance across 2.36 Å (Fe–As, the film's atom first); contacts within 1.17 times their covalent radii and 0.7 Å of both atoms' shortest: Fe–As 19.8 per nm² at 2.36–2.75 Å, Fe–Ge 11.3 per nm² at 2.45–2.55 Å, Fe–Mg 5.7 per nm² at 2.89–2.90 Å", "structure": {"cell_A": [[5.944, 0.0, 0.0], [0.0, 5.944, 0.0], [0.0, 0.0, 50.4]], "symbols": "As Mg Ge As As Mg Ge As As Mg Ge As As Mg Ge As As Mg Ge As As Mg Ge As As Mg Ge As As Mg Ge As Pt Fe Pt Fe Pt Fe Pt Fe Pt Fe Pt Fe Pt Fe Pt Fe Pt Fe Pt Fe Pt Fe Pt Fe Pt Fe Pt Fe Pt Fe Pt Fe Pt Fe Pt Fe Pt Fe Pt Fe", "substrate_atoms": 32, "positions_from_the_learned_potential_A": [[3.68, 4.07, 7.14], [5.73, 3.31, 8.49], [3.32, 5.51, 8.85], [1.44, 4.6, 10.04], [4.55, 1.36, 9.93], [2.98, 2.93, 11.36], [0.0, 0.03, 11.44], [1.34, 1.49, 12.79], [4.61, 4.46, 12.79], [2.97, 0.0, 14.18], [0.0, 2.97, 14.18], [4.46, 1.63, 15.56], [1.49, 4.31, 15.56], [0.0, 0.0, 16.94], [2.97, 2.97, 16.94], [4.31, 4.46, 18.33], [1.63, 1.49, 18.33], [0.0, 2.97, 19.71], [2.97, 0.0, 19.71], [1.49, 4.61, 21.1], [4.46, 1.34, 21.1], [2.97, 2.97, 22.48], [0.0, 0.0, 22.48], [1.28, 1.5, 23.82], [4.54, 4.62, 23.94], [2.83, 0.24, 25.54], [5.86, 2.98, 25.2], [3.1, 0.87, 28.25], [2.19, 3.64, 25.9], [5.25, 2.41, 27.68], [1.89, 3.46, 28.25], [0.32, 5.78, 28.22], [0.59, 5.79, 43.26], [1.18, 1.63, 41.35], [0.59, 5.79, 39.44], [1.18, 1.63, 37.54], [0.59, 5.79, 35.63], [1.18, 1.63, 33.73], [0.59, 5.79, 31.82], [1.18, 1.63, 29.91], [1.77, 3.41, 43.26], [2.37, 5.19, 41.35], [1.77, 3.41, 39.44], [2.37, 5.19, 37.54], [1.77, 3.41, 35.63], [2.37, 5.19, 33.73], [1.77, 3.41, 31.82], [2.37, 5.19, 29.91], [4.15, 4.6, 43.26], [4.75, 0.44, 41.35], [4.15, 4.6, 39.44], [4.75, 0.44, 37.54], [4.15, 4.6, 35.63], [4.75, 0.44, 33.73], [4.15, 4.6, 31.82], [4.75, 0.44, 29.91], [5.34, 2.22, 43.26], [5.94, 4.01, 41.35], [5.34, 2.22, 39.44], [5.94, 4.01, 37.54], [5.34, 2.22, 35.63], [5.94, 4.01, 33.73], [5.34, 2.22, 31.82], [5.94, 4.01, 29.91], [2.96, 1.03, 43.26], [3.56, 2.82, 41.35], [2.96, 1.03, 39.44], [3.56, 2.82, 37.54], [2.96, 1.03, 35.63], [3.56, 2.82, 33.73], [2.96, 1.03, 31.82], [3.56, 2.82, 29.91]], "relaxed_positions_A": [[3.68, 4.07, 7.14], [5.73, 3.31, 8.49], [3.32, 5.51, 8.85], [1.44, 4.6, 10.04], [4.55, 1.36, 9.93], [2.98, 2.93, 11.36], [0.0, 0.03, 11.44], [1.34, 1.49, 12.79], [4.61, 4.46, 12.79], [2.97, 0.0, 14.18], [0.0, 2.97, 14.18], [4.46, 1.63, 15.56], [1.49, 4.31, 15.56], [0.0, 0.0, 16.94], [2.97, 2.97, 16.94], [4.31, 4.46, 18.33], [1.63, 1.49, 18.33], [0.0, 2.97, 19.71], [2.97, 0.0, 19.71], [1.49, 4.61, 21.1], [4.46, 1.34, 21.1], [2.97, 2.97, 22.48], [0.0, 0.0, 22.48], [1.32, 1.48, 23.84], [4.57, 4.57, 23.94], [2.85, 0.11, 25.47], [5.81, 2.86, 25.22], [2.51, 0.77, 28.27], [2.03, 3.67, 26.17], [4.33, 2.71, 27.47], [1.22, 3.41, 28.39], [-0.57, 5.7, 28.17], [-0.11, 5.7, 43.3], [0.49, 1.54, 41.4], [-0.11, 5.7, 39.49], [0.49, 1.54, 37.59], [-0.11, 5.7, 35.68], [0.49, 1.55, 33.78], [-0.11, 5.72, 31.87], [0.41, 1.51, 29.88], [1.08, 3.32, 43.3], [1.67, 5.11, 41.4], [1.08, 3.32, 39.49], [1.67, 5.11, 37.59], [1.08, 3.32, 35.68], [1.68, 5.08, 33.77], [1.08, 3.32, 31.82], [1.66, 5.19, 30.01], [3.46, 4.51, 43.3], [4.05, 0.35, 41.4], [3.46, 4.51, 39.49], [4.05, 0.35, 37.59], [3.46, 4.51, 35.68], [4.05, 0.34, 33.78], [3.46, 4.51, 31.82], [4.07, 0.38, 30.04], [4.65, 2.14, 43.3], [5.24, 3.92, 41.4], [4.65, 2.14, 39.49], [5.24, 3.92, 37.59], [4.65, 2.14, 35.68], [5.24, 3.93, 33.77], [4.66, 2.15, 31.9], [5.23, 3.91, 29.94], [2.27, 0.95, 43.3], [2.86, 2.73, 41.4], [2.27, 0.95, 39.49], [2.86, 2.73, 37.59], [2.27, 0.95, 35.68], [2.86, 2.75, 33.77], [2.27, 0.95, 31.91], [2.94, 2.68, 30.02]], "largest_force_eV_per_A": 0.038}, "notes_on_the_results": {"warnings": ["MgGeAs₂'s bare levels, and so the dipole, are those of its partly filled plane, and may be far from a real surface's. So may the line-up, where the crystals hardly bond.", "The Fermi level has reached r²SCAN's own valence band, whose carriers hold it back, so the barriers are less sure. The edges are read just behind the relaxed atoms.", "The joined cell has rearranged, moving an atom of Mg in MgGeAs₂ by 3.7 Å, and another search could end elsewhere.", "The crystals have begun to react or mix, and the values include that. These atoms have lost at least half of their shortest bonds to their own crystal, and are bonded to the other: 1 As of MgGeAs₂ (from Mg to Fe)."]}, "run_times": ["structure search with the learned potential PET-MAD and D3 (72 atoms): 158 s on 16 vCPUs (Intel Xeon).", "r²SCAN+rVV10 potentials and edges of a bulk crystal in our DFT code (8 atoms): 6 s on 16 vCPUs (AMD EPYC).", "HSE06 band edges of a bulk crystal in our DFT code (8 atoms): 21 s on 16 vCPUs (AMD EPYC).", "r²SCAN+rVV10 relaxation of a slab in our DFT code, 3 runs (32 to 72 atoms): 52 to 3,022 s each on 16 vCPUs (AMD EPYC, Intel Xeon).", "r²SCAN+rVV10 single point of a slab in our DFT code, 3 runs (32 to 72 atoms): 34 to 707 s each on 16 vCPUs (AMD EPYC, Intel Xeon)."]}